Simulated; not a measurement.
{"property": "segregation of a dopant, solute or vacancy to a planar fault", "host": "Ru", "host_structure": "hcp", "fault": "top of the slip by 1/3[1 -1 0 0] on (0 0 0 1)", "guest": "Mg on a site of Ru", "series": ["Guests on sites of Ru at the top of the slip by 1/3[1 -1 0 0] on (0 0 0 1) in hcp Ru"], "definition": "A segregation energy is that of the cell with the guest at a site, less that with it at the reference, 9.7 Å from the fault's middle. A negative one means that the fault binds the guest. The crystal has slipped by 0.56 of the vector, where its energy is highest, so a negative one lowers the barrier to slip.", "method": "r²SCAN, with plane waves and PAW, in a fixed periodic cell of 120 sites, in which the faults lie 21 Å apart and the guest 9.4 Å from its images. The learned potential PET-MAD, which knows no charge, relaxed 15 starts, with the guest or its neighbours pushed off each site. r²SCAN relaxed every atom, from each ideal site, keeping each start's symmetry, with each atomic plane's centre held sideways. The plane waves faded out smoothly about a cutoff of 450 eV, with Gaussian smearing of 0.2 eV, and energies are taken to zero width. It was relaxed on 4×4×1 k-points, and its energy is on 7×7×2. The DFT code's search for lower electronic states ran on each final structure, on the coarser mesh, and included magnetic ones. PBEsol and RPBE repeated the main sites as single points on r²SCAN's structures, at 360 and 360 eV. The structures were scaled by 0.996 for PBEsol and 1.011 for RPBE, which brings the pure host to that functional's own volume. There is no spin–orbit coupling, and no vibration or temperature. Neighbours are listed out to 3.22 Å, or to 1.22 times the nearest one's distance if that is more.", "known_errors": "These segregation energies haven't been checked against measurements. Wider or longer cells, or denser k-meshes, moved the energies of ten substitutional solutes in nonmagnetic elemental metals by 0.005 eV (5%) on average, and at most by 0.02. Larger cells weren't tried in compounds. A search with three times the starts and no symmetry changed one of 13 cases drawn at random, none of them an interstitial, by over 0.01 eV. That was Ni in TiN, by 0.06, which can leave its site in several directions. A metal's expansion is an estimate, corrected by the finer mesh's stress and a guessed stiffness, and can differ by 0.05 Å from its relaxed structure's.", "doubts": ["Some of these results are doubtful; see the notes after them."], "segregation_energy_on_the_site_nearest_the_fault's_middle_eV": {"r2SCAN": -0.698, "PBEsol": -0.702, "RPBE": -0.656}, "agreement": "The methods agree on the sign. They span 0.046, or 7% of their mean size.", "sites": [{"height_ang": -1.15, "segregation_energy_eV": {"r2SCAN": -0.698, "PBEsol": -0.702, "RPBE": -0.656}, "r2SCAN": {"without_the_guest": {"neighbours_ang": "3 Ru at 2.618, 2 Ru at 2.673, 6 Ru at 2.704, 1 Ru at 3.219", "bader_charge_e": -0.02}, "neighbours_ang": "2 Ru at 2.658, 2 Ru at 2.726, 1 Ru at 2.739, 2 Ru at 2.761, 2 Ru at 2.773, 2 Ru at 2.781, 1 Ru at 3.164, 1 Ru at 3.216", "move_off_the_site_ang": 0.1, "bader_charge_e": 1.59, "segregation_on_the_coarser_mesh_eV": -0.659}}, {"height_ang": -3.25, "segregation_energy_eV": {"r2SCAN": 0.106, "PBEsol": 0.115, "RPBE": 0.1}, "r2SCAN": {"without_the_guest": {"neighbours_ang": "3 Ru at 2.618, 3 Ru at 2.633, 6 Ru at 2.704", "bader_charge_e": 0.02}, "neighbours_ang": "2 Ru at 2.687, 1 Ru at 2.692, 2 Ru at 2.708, 3 Ru at 2.715, 2 Ru at 2.719, 2 Ru at 2.739", "move_off_the_site_ang": 0.04, "bader_charge_e": 1.6, "segregation_on_the_coarser_mesh_eV": 0.12}}, {"height_ang": -5.37, "segregation_energy_eV": {"r2SCAN": 0.049}, "r2SCAN": {"without_the_guest": {"neighbours_ang": "3 Ru at 2.633, 3 Ru at 2.654, 6 Ru at 2.704", "bader_charge_e": 0.0}, "neighbours_ang": "3 Ru at 2.687, 1 Ru at 2.693, 2 Ru at 2.699, 4 Ru at 2.734, 2 Ru at 2.738", "move_off_the_site_ang": 0.03, "bader_charge_e": 1.6, "segregation_on_the_coarser_mesh_eV": 0.079}}, {"height_ang": -7.52, "segregation_energy_eV": {"r2SCAN": -0.101}, "r2SCAN": {"without_the_guest": {"neighbours_ang": "3 Ru at 2.643, 3 Ru at 2.654, 6 Ru at 2.704", "bader_charge_e": -0.01}, "neighbours_ang": "5 Ru at 2.697, 1 Ru at 2.701, 6 Ru at 2.739", "move_off_the_site_ang": 0.01, "bader_charge_e": 1.6, "segregation_on_the_coarser_mesh_eV": -0.099}}, {"height_ang": 9.65, "role": "the reference", "stands_at_eV": 0.0, "r2SCAN": {"without_the_guest": {"neighbours_ang": "3 Ru at 2.636, 3 Ru at 2.643, 6 Ru at 2.704", "bader_charge_e": 0.0}, "neighbours_ang": "6 Ru at 2.693, 6 Ru at 2.732", "move_off_the_site_ang": 0.01, "bader_charge_e": 1.6}}], "change_in_the_fault's_energy_for_each_percent_of_those_sites_mJ_per_m2": {"about": "It's an estimate for dilute guests spread at random, with no segregation. One part sums the energies on the 6 atomic planes of Ru nearest the fault, and is uncertain by about 15.3, from the reference alone. The other is from the fault's own stress, as each per cent changes the lattice by +0.056%, taken as alike along all axes.", "r2SCAN": -26.9, "its_parts": {"from_the_sites": -27.5, "from_the_lattice": 0.5}}, "relaxation_volume_at_the_reference_from_the_cell's_pressure_r2SCAN_ang3": 2.3, "clean_fault_r2SCAN": {"energy_mJ_per_m2": 1026, "expansion_along_the_normal_ang": 0.11, "volume_for_each_site_ang3": 13.57}, "perfect_crystal_r2SCAN": {"space_group": "P6_3/mmc (194)", "unstrained_cell_to_which_the_indices_refer": {"a_ang": 2.704, "b_ang": 2.704, "c_ang": 4.263, "alpha": 90.0, "beta": 90.0, "gamma": 120.0}, "bulk_modulus_at_fixed_shape_and_sites_GPa": 338}, "structures_r2SCAN": {"about": "The atoms are those nearest the guest, in Å from it, with z along the fault's normal.", "cell_ang": [[8.113, -4.684, 0.0], [0.0, 9.368, 0.0], [0.0, 0.874, 21.427]], "at_a_height_of_-1.15_ang": ["Mg 0.000 0.000 0.000", "Ru -1.409 0.080 2.252", "Ru 1.409 0.080 2.252", "Ru -1.351 -0.806 -2.227", "Ru 1.351 -0.806 -2.227", "Ru 0.000 1.561 -2.251", "Ru 1.395 2.382 -0.073", "Ru -1.395 2.382 -0.073", "Ru -1.373 -2.408 -0.068", "Ru 1.373 -2.408 -0.068", "Ru 2.779 -0.038 -0.111", "Ru -2.779 -0.038 -0.111", "Ru 0.000 -2.268 2.206", "Ru 0.000 2.373 2.172", "Ru 2.684 1.531 -2.190", "Ru -2.684 1.531 -2.190", "Ru 0.000 -3.131 -2.201", "Ru -2.704 -2.262 2.216", "Ru 2.704 -2.262 2.216", "Ru 2.711 2.405 2.212", "Ru -2.711 2.405 2.212", "Ru 0.000 -0.019 -4.314", "Ru 0.000 0.853 4.304", "Ru 4.050 0.079 2.211", "Ru -4.050 0.079 2.211", "Ru 0.000 4.655 -0.130", "Ru 4.051 2.310 -0.101", "Ru -4.051 2.310 -0.101", "Ru -1.355 3.883 -2.219", "Ru -2.706 -3.141 -2.217"], "at_the_reference": ["Mg 0.000 0.000 0.000", "Ru 1.367 0.788 -2.180", "Ru 0.000 -1.580 -2.179", "Ru -1.367 0.788 -2.180", "Ru 1.363 0.786 2.189", "Ru 0.000 -1.574 2.188", "Ru -1.363 0.786 2.189", "Ru 1.361 2.367 0.010", "Ru -1.361 2.367 0.010", "Ru 2.732 -0.005 0.011", "Ru -1.369 -2.364 0.012", "Ru 1.369 -2.364 0.012", "Ru -2.732 -0.005 0.011", "Ru -2.697 -1.557 -2.114", "Ru 2.697 -1.557 -2.114", "Ru 0.000 3.115 -2.115", "Ru 0.000 3.113 2.127", "Ru -2.696 -1.556 2.129", "Ru 2.696 -1.556 2.129", "Ru 0.000 -0.002 -4.254", "Ru 0.000 -0.001 4.256", "Ru 4.056 0.782 -2.128", "Ru -4.056 0.782 -2.128", "Ru -2.707 3.121 -2.125", "Ru -1.351 -3.906 -2.127", "Ru 1.351 -3.906 -2.127", "Ru 2.707 3.123 2.140", "Ru -2.707 3.123 2.140", "Ru 1.351 -3.908 2.142", "Ru 0.000 -4.681 0.013"]}, "notes_on_the_results": {"doubts": ["The two farthest sites differ by 0.101 eV, or 14% of the largest energy near the fault, so the reference is that uncertain."]}, "run_times": ["r²SCAN relaxation of the perfect crystal, in the DFT code (2 atoms): 19 s on 8 vCPUs (AMD EPYC).", "r²SCAN single points of the perfect crystal, in the DFT code (10 atoms): 38 s on 8 vCPUs (AMD EPYC).", "r²SCAN relaxations and single points along a slip, in the DFT code, 2 runs (10 atoms): 110 to 1,107 s each on 16 vCPUs (AMD EPYC).", "a search of a guest's sites and forms on the learned potential PET-MAD (120 atoms): 43 s on 16 vCPUs (Intel Xeon).", "r²SCAN runs of the wide cell without a guest, in the DFT code, 2 runs (120 atoms): 478 to 1,197 s each on 16 vCPUs (AMD EPYC, Intel Xeon).", "r²SCAN relaxation and single point of a guest at one site, in the DFT code, 5 runs (120 atoms): 2,206 to 2,849 s each on 16 vCPUs (AMD EPYC).", "PBEsol search for the perfect crystal's volume, in the DFT code (2 atoms): 7 s on 8 vCPUs (AMD EPYC).", "PBEsol single points on r²SCAN's structures, in the DFT code, 3 runs (120 atoms): 923 to 1,080 s each on 16 vCPUs (AMD EPYC).", "RPBE search for the perfect crystal's volume, in the DFT code (2 atoms): 9 s on 8 vCPUs (AMD EPYC).", "RPBE single points on r²SCAN's structures, in the DFT code, 3 runs (120 atoms): 688 to 1,326 s each on 16 vCPUs (AMD EPYC, Intel Xeon)."]}